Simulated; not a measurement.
{"material": "P6/mmm LaGa₂(0001) on P-3m1 ZrSe₂(0001)", "family": "metals on semiconductors and insulators", "design": {"substrate": "ZrSe2", "film": "LaGa2", "fit": 1}, "method": "One abrupt interface between two stoichiometric slabs in vacuum, at 0 K, with the film strained to the substrate. Indices are on the axes of each space group's standard setting. Each crystal was relaxed beforehand in r²SCAN+rVV10 in VASP. The learned potential PET-MAD ranked its faces and endings, and with D3 chose the arrangement, and but for magnetic metals and some other magnets set the film's thinning and inner displacements and each slab's far face, which DFT holds as they are. r²SCAN+rVV10 in our DFT code (PAW, 480 eV, dipole correction) relaxed up to 6 Å on each side of the interface, and the same atoms of each slab alone, for up to three pairs of endings. The values are those of the pair with the highest work of separation less the cost of its two cuts, which is the potential's less what the bare slabs gain in DFT. Band edges are those of the unstrained bulk crystals in HSE06, plus any spin–orbit shift from r²SCAN in VASP, lined up by the atoms' potentials in each slab's middle, and followed to the interface along any field there.", "check_against_measurements": {"summary": "The barriers were compared with published measurements on 249 pairs, whatever face was measured and with a pair's two barriers related by its measured gap, and were 0.45 eV off for electrons and 0.53 for holes (root mean square), with the largest misses on wide gaps. Their differences between two substrates under one metal beat predicting none, though for electrons only narrowly without the gaps of over 5 eV, but those between two metals on one substrate didn't: they were 0.44 eV off against 0.38, though 70% of those measured at 0.2 eV or more had the right sign. The works were compared with those of 62 pairs, mostly from liquid drops on ceramics or glass and then raised by 28% (the median by which the solid metals' calculated surface energies exceed their liquids' measured surface tensions), and were 0.76 J/m² too high on average, most of all on nitrides, SiC and diamond, and their differences were worse than predicting none (1.04 against 0.54 J/m²). The dipole is unchecked. Where two metals' barriers were calculated to differ by 0.65 eV or more, the measured difference was typically a third of that, so a ranking of metals is the calculation's, and may not hold in real contacts. The 25 electron barriers that were calculated at 0.6 eV or less, with 1.5 eV or more for holes, were 0.5 eV too low on average. About a fifth of the library was added after this comparison: most of its magnets, ordered alloys and semimetals, every crystal of over 24 atoms, and those with Pr, Nd or a noble gas. Eleven electron barriers with those metals, seven of them Cr's, were then 0.77 eV off, or 0.43 without Cr on BN, which was 2.2 eV too low. Three more were stopped unfinished.", "properties": {"electron barrier": {"bar": "missed, with an error in a change of substrate of 0.63 eV, against a bar of 0.40 and 1.31 for predicting no change", "least_change_taken_as_resolved": "0.65 eV"}, "hole barrier": {"bar": "missed, with an error in a change of substrate of 0.80 eV, against a bar of 0.40 and 1.71 for predicting no change", "least_change_taken_as_resolved": "0.8 eV"}}, "failed": {"a barrier's change between two metals on one substrate": "an error of 0.44 eV, against a bar of 0.40 and 0.38 for predicting no change", "work of separation": "an error in a change of 1.04 J/m², against a bar of 0.45 and 0.54 for predicting no change"}}, "known_limit": "Against measurements of liquid metals on crystals with a gap, this method's works of separation did worse than predicting no change. They are those of ideal, clean faces, and can be many times the measured ones, above all on diamond, SiC and nitrides.", "warnings": ["Nothing tests how far the two crystals would react in time, or whether this interface could be grown. Other faces, endings or oxygen contents can give very different values."], "caution": "Some of these results are doubtful; see the notes after them.", "substrate": {"formula": "ZrSe2", "space_group": "P-3m1", "lattice_lengths_A": [3.796, 3.796, 6.192], "face": "(0001)", "cells_in_the_ending": 1, "outer_planes_before_relaxing": "Se, Zr at 1.6 Å", "on_the_relaxed_bare_face": "each element's outermost atom lies at a depth of 0.0 Å for Se and 1.6 Å for Zr", "hse06_gap_eV": 0.85, "r2scan_rvv10_gap_without_spin_orbit_coupling_eV": 0.6, "spin_orbit_coupling_included": true, "bare_ionisation_energy_eV": 5.94, "bare_electron_affinity_eV": 5.1}, "film": {"formula": "LaGa2", "space_group": "P6/mmm", "lattice_lengths_A": [4.283, 4.283, 4.457], "face": "(0001)", "cells_in_the_ending": 1, "outer_planes_before_relaxing": "La, Ga₂ at 2.2 Å", "on_the_relaxed_bare_face": "each element's outermost atom lies at a depth of 0.0 Å for La and 1.9 Å for Ga", "note": "The lattice lengths are the unstrained crystal's, and the bare levels the strained film's.", "bare_work_function_eV": 3.28}, "fit": "3 cells of LaGa₂(0001) on 4 of ZrSe₂(0001), with [01-10] along [11-20], in 49.9 Å² and 75 atoms; the film is strained by +2.3% and +2.3% in the plane and −2.6% along its normal", "values": {"electron_barrier_eV": 0.14, "hole_barrier_eV": 0.71, "work_of_separation_J_per_m2": 1.93, "shortest_distance_across_A": 2.83, "interface_dipole_eV": -1.95}, "standard_errors": {"electron_barrier_eV": 0.2, "hole_barrier_eV": 0.2, "interface_dipole_eV": 0.2}, "definitions": {"electron_barrier_eV": "The substrate's conduction edge less the Fermi level.", "hole_barrier_eV": "The Fermi level less the substrate's valence edge.", "work_of_separation_J_per_m2": "The energy to part the interface into two relaxed slabs, with the film still strained.", "shortest_distance_across_A": "The shortest distance between an atom of the substrate and one of the film.", "interface_dipole_eV": "How far joining raises the film's levels against the substrate's, from where a common vacuum level puts them.", "standard_errors": "Rough allowances for tied endings, a field in a slab, charge in r²SCAN's bands or a semimetal's gap on the k-mesh. They aren't statistical, and leave out the method's own error."}, "search": ["the learned potential PET-MAD, with D3's dispersion, relaxed 32 placings of 2 pairs of endings, and has a work of separation of 2.07 J/m² for this one", "ZrSe₂ ends, before relaxing and in one cell of its face, in Se, Zr at 1.6 Å", "LaGa₂ ends, before relaxing and in one cell of its face, in La, Ga₂ at 2.2 Å"], "other_endings": ["in the same DFT with LaGa₂ ending in Ga₂, La at 2.2 Å, which ranks 1.29 J/m² behind: electron barrier 0.18 eV, hole barrier 0.66 eV, dipole −1.06 eV and work of separation 0.64 J/m², with a bare work function of 4.22 eV for LaGa₂ and Ga–Se nearest across (its joined cell's furthest atom, of Ga, moved 0.50 Å; less sure, for charge in r²SCAN's own bands)"], "bonding": "shortest distance across 2.83 Å (La–Se, the film's atom first); contacts within 1.17 times their covalent radii and 0.7 Å of both atoms' shortest: La–Se 14.0 per nm² at 2.83–3.53 Å", "structure": {"cell_A": [[7.592, 0.0, 0.0], [-3.796, 6.575, 0.0], [0.0, 0.0, 48.0]], "symbols": "Se Zr Se Se Zr Se Se Zr Se Se Zr Se Se Zr Se Se Zr Se Se Zr Se Se Zr Se Se Zr Se Se Zr Se Se Zr Se Se Zr Se Se Zr Se Se Zr Se Se Zr Se Se Zr Se Ga Ga La Ga Ga La Ga Ga La Ga Ga La Ga Ga La Ga Ga La Ga Ga La Ga Ga La Ga Ga La", "substrate_atoms": 48, "positions_from_the_learned_potential_A": [[1.9, 1.1, 6.89], [3.79, 6.57, 8.46], [-0.0, 2.19, 10.01], [1.9, 1.1, 13.03], [0.0, 0.0, 14.6], [-0.0, 2.19, 16.17], [1.9, 1.1, 19.22], [0.0, 0.0, 20.79], [-0.0, 2.19, 22.36], [1.92, 1.1, 25.36], [-3.75, 6.53, 26.87], [-0.1, 2.06, 28.58], [0.0, 4.38, 6.89], [5.69, 3.28, 8.46], [-1.9, 5.48, 10.01], [-0.0, 4.38, 13.03], [-1.9, 3.29, 14.6], [-1.9, 5.48, 16.17], [-0.0, 4.38, 19.22], [-1.9, 3.29, 20.79], [-1.9, 5.48, 22.36], [-0.01, 4.42, 25.35], [5.68, 3.26, 26.84], [-1.72, 5.46, 28.42], [5.7, 1.1, 6.89], [-0.0, 6.57, 8.46], [3.79, 2.19, 10.01], [5.69, 1.1, 13.03], [3.8, -0.0, 14.6], [3.8, 2.19, 16.17], [5.69, 1.1, 19.22], [3.8, -0.0, 20.79], [3.8, 2.19, 22.36], [5.76, 1.08, 25.32], [3.87, 0.07, 26.87], [3.68, 2.33, 28.56], [3.8, 4.38, 6.89], [1.89, 3.28, 8.46], [1.9, 5.48, 10.01], [3.8, 4.38, 13.03], [1.9, 3.29, 14.6], [1.9, 5.48, 16.17], [3.8, 4.38, 19.22], [1.9, 3.29, 20.79], [1.9, 5.48, 22.36], [3.76, 4.35, 25.35], [1.83, 3.3, 26.9], [1.96, 5.48, 28.66], [-0.2, 1.15, 41.11], [-1.47, 3.34, 41.11], [1.07, 3.35, 39.33], [-0.2, 1.16, 37.19], [-1.47, 3.35, 37.19], [1.06, 3.34, 35.07], [-0.19, 1.18, 33.08], [-1.46, 3.35, 32.66], [1.18, 3.4, 30.83], [3.59, 3.34, 41.11], [2.33, 5.53, 41.11], [-2.73, 5.54, 39.33], [3.6, 3.35, 37.19], [2.33, 5.54, 37.19], [-2.72, 5.54, 35.09], [3.6, 3.32, 33.05], [2.29, 5.53, 32.94], [-2.97, 5.55, 30.95], [-0.2, 5.53, 41.11], [2.33, 1.15, 41.11], [4.87, 1.16, 39.33], [-0.2, 5.54, 37.19], [2.33, 1.16, 37.19], [4.86, 1.16, 35.08], [-0.23, 5.53, 33.0], [2.34, 1.14, 32.66], [5.01, 1.07, 30.79]], "relaxed_positions_A": [[1.9, 1.1, 6.89], [3.79, 6.57, 8.46], [-0.0, 2.19, 10.01], [1.9, 1.1, 13.03], [0.0, 0.0, 14.6], [0.0, 2.19, 16.17], [1.9, 1.1, 19.22], [0.0, 0.0, 20.79], [0.0, 2.19, 22.36], [1.88, 1.11, 25.33], [-3.78, 6.54, 26.87], [-0.11, 2.09, 28.57], [0.0, 4.38, 6.89], [5.69, 3.28, 8.46], [-1.9, 5.48, 10.01], [0.0, 4.38, 13.03], [-1.9, 3.29, 14.6], [-1.9, 5.48, 16.17], [0.0, 4.38, 19.22], [-1.9, 3.29, 20.79], [-1.9, 5.48, 22.36], [-0.04, 4.41, 25.33], [5.65, 3.27, 26.86], [-1.77, 5.47, 28.41], [5.7, 1.1, 6.89], [-0.0, 6.57, 8.46], [3.79, 2.19, 10.01], [5.69, 1.1, 13.03], [3.8, 0.0, 14.6], [3.8, 2.19, 16.17], [5.69, 1.1, 19.22], [3.8, 0.0, 20.79], [3.8, 2.19, 22.36], [5.72, 1.09, 25.32], [3.83, 0.06, 26.86], [3.66, 2.3, 28.55], [3.8, 4.38, 6.89], [1.89, 3.28, 8.46], [1.9, 5.48, 10.01], [3.8, 4.38, 13.03], [1.9, 3.29, 14.6], [1.9, 5.48, 16.17], [3.8, 4.38, 19.22], [1.9, 3.29, 20.79], [1.9, 5.48, 22.36], [3.74, 4.37, 25.33], [1.81, 3.3, 26.88], [1.92, 5.48, 28.64], [-0.18, 1.14, 41.27], [-1.44, 3.34, 41.27], [1.09, 3.34, 39.5], [-0.18, 1.15, 37.36], [-1.44, 3.34, 37.36], [1.1, 3.34, 35.2], [-0.16, 1.18, 33.11], [-1.42, 3.35, 32.79], [1.23, 3.38, 30.87], [3.62, 3.34, 41.27], [2.36, 5.53, 41.27], [-2.7, 5.54, 39.5], [3.62, 3.34, 37.36], [2.36, 5.53, 37.36], [-2.7, 5.54, 35.22], [3.64, 3.32, 33.09], [2.32, 5.54, 32.97], [-2.9, 5.55, 31.01], [-0.18, 5.53, 41.27], [2.36, 1.14, 41.27], [4.89, 1.15, 39.5], [-0.18, 5.53, 37.36], [2.36, 1.15, 37.36], [4.89, 1.16, 35.21], [-0.2, 5.53, 33.1], [2.39, 1.14, 32.78], [5.04, 1.09, 30.82]], "largest_force_eV_per_A": 0.025}, "notes_on_the_results": {"warnings": ["The Fermi level has reached r²SCAN's own conduction band, whose carriers hold it back, so the barriers are less sure. The edges are read just behind the relaxed atoms."]}, "run_times": ["structure search with the learned potential PET-MAD and D3 (75 atoms): 111 s on 16 vCPUs (AMD EPYC).", "r²SCAN+rVV10 potentials and edges of a bulk crystal in our DFT code (3 atoms): 6 s on 16 vCPUs (AMD EPYC).", "HSE06 band edges of a bulk crystal in our DFT code (3 atoms): 7 s on 16 vCPUs (AMD EPYC).", "r²SCAN+rVV10 relaxation of a slab in our DFT code, 2 runs (48 to 75 atoms): 53 to 350 s each on 16 vCPUs (AMD EPYC).", "r²SCAN+rVV10 single point of a slab in our DFT code, 2 runs (48 to 75 atoms): 105 to 321 s each on 16 vCPUs (AMD EPYC).", "r²SCAN+rVV10 relaxation of a slab in our DFT code, 3 runs (27 to 75 atoms): 131 to 4,032 s each on 16 vCPUs (AMD EPYC, Intel Xeon).", "r²SCAN+rVV10 single point of a slab in our DFT code, 3 runs (27 to 75 atoms): 113 to 1,412 s each on 16 vCPUs (AMD EPYC)."]}